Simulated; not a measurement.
{"formula": "Ba2TbAg5S6", "space_group": "C2/m", "property": "band gap", "method": {"name": "HSE06, without phonons or spin–orbit coupling", "program": "our DFT code", "known_error": "In our tests on 80 compounds of Cu or Ag, HSE06 missed the measured gap by 0.35 eV on average, and was usually too narrow."}, "notes": ["Real 4f levels can lie within the gap, and absorb light below it.", "Coordinates of k are in the reciprocal axes of the conventional cell.", "The remaining notes are on the crystal's structure and ground state.", "Tb is calculated as trivalent, with its 4f electrons held in the core, so their moment and levels are left out. Its PAW file is pslibrary's, regenerated with an added f projector that was set by agreement with VASP."], "values": {"band_gap_eV": 2.2, "gap_type": "indirect", "valence_top_at": "Γ", "conduction_bottom_at": "zone-boundary point k = (1, 0, −0.5)", "least_direct_gap_eV": 2.41, "least_direct_gap_at": "zone-boundary point k = (1, 0, −0.5)"}, "structure": {"cell": {"a": 13.963, "b": 4.187, "c": 11.209, "beta": 95.06}, "sites": [["Ag", "2a", 0, 0, 0], ["Ag", "4i", 0.0186, 0, 0.2529], ["Ag", "4i", 0.3557, 0, 0.0415], ["Ba", "4i", 0.2534, 0, 0.704], ["Tb", "2d", 0, 0.5, 0.5], ["S", "4i", 0.1258, 0, 0.4526], ["S", "4i", 0.1584, 0, 0.1008], ["S", "4i", 0.4126, 0, 0.2666]], "relaxed_in": "r²SCAN", "starting_structure": "a guess, made by putting other elements into another crystal's structure, and relaxing or resizing it with learned potentials"}, "ground_state": {"method": "r²SCAN", "program": "our DFT code", "energy_above_hull_meV_per_atom": 0, "band_gap_eV": 1.6, "magnetic_order_without_4f_moments": "none"}, "run_times": {"this_property": ["Our DFT code, HSE06 single point with band energies (14 atoms, 36 k-points, bands at 3 k-points): 2.5 min on 16 vCPUs (Intel Xeon)."]}}